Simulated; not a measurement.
{"series": "Paramagnetic Fe as an interstitial, at the charge +1, with S = 3/2", "what_changes": "the host or the site, and with them perhaps the atom that holds the spin", "about": "These values are gathered from the members' own records, and the series may have further members that aren't given here. A pair of members is compared in the methods that have both. The methods disagree on it if two put it in opposite orders, each by more than any stated margin, and it's otherwise too close to tell if one is within that margin. Signs are counted likewise. A percentage is null where the mean size is within the margin. Agreement between methods doesn't show that they're right.", "quantities": [{"quantity": "the isotropic hyperfine coupling of ⁵⁷Fe, in MHz", "methods_and_checks": ["These are calculated by DFT in VASP, in HSE06, a dielectric-dependent PBE0, r²SCAN and PBEsol, all at HSE06's static structure, with no spin–orbit coupling. Even in the hybrids, a small isotropic part can be off by tens of per cent or more for that reason, as each record's tests on radicals show. Each cell has one k-point. For the same spin density a coupling goes as 1/S. Against measured couplings, HSE06's median error in size was 7% for nuclei other than transition-metal guests' own, which passed our check, and 39% for those, which missed it: d³ and d⁵ ions were too small, and the d⁷ and d⁸ ions of Co, Ni and Cu too large."], "members": [{"member": "Fe_i(+1) in 4H-SiC", "HSE06": -15.7, "DD-PBE0": -14.7, "PBEsol": -12.5}, {"member": "Fe_i(+1) in SiGe, ordered as zinc blende (the real alloy is random)", "HSE06": -14.4, "PBEsol": -10.9}, {"member": "Fe_i(+1) in germanium", "HSE06": -14.0, "DD-PBE0": -11.9, "PBEsol": -11.3}, {"member": "Fe_i(+1) in monoclinic HfO₂", "HSE06": -20.8, "DD-PBE0": -19.8, "PBEsol": -12.3}, {"member": "Fe_i(+1) in silicon", "HSE06": -14.5, "DD-PBE0": -12.9, "PBEsol": -10.8}, {"member": "Fe_i(+1) in wurtzite GaN", "HSE06": -16.2, "DD-PBE0": -15.7, "PBEsol": -13.5}, {"member": "Fe_i(+1) in zinc-blende GaAs", "HSE06": -15.9, "DD-PBE0": -13.7}, {"member": "Fe_i(+1) in α-Al₂O₃", "HSE06": -22.4, "DD-PBE0": -23.4, "PBEsol": -19.3}, {"member": "Fe_i(+1) in α-quartz SiO₂", "HSE06": -33.2, "DD-PBE0": -36.0, "PBEsol": -29.3}, {"member": "Fe_i(+1) in β-Si₃N₄", "HSE06": -17.3, "DD-PBE0": -17.3, "PBEsol": -12.3}]}, {"quantity": "the net spin in the space that is nearer to the guest than to any other atom, in electrons", "methods_and_checks": ["These are calculated by DFT in VASP, in HSE06, a dielectric-dependent PBE0, r²SCAN and PBEsol, all at HSE06's static structure, with no spin–orbit coupling. Even in the hybrids, a small isotropic part can be off by tens of per cent or more for that reason, as each record's tests on radicals show. Each cell has one k-point. For the same spin density a coupling goes as 1/S. Against measured couplings, HSE06's median error in size was 7% for nuclei other than transition-metal guests' own, which passed our check, and 39% for those, which missed it: d³ and d⁵ ions were too small, and the d⁷ and d⁸ ions of Co, Ni and Cu too large."], "members": [{"member": "Fe_i(+1) in 4H-SiC", "HSE06": 2.599, "DD-PBE0": 2.505, "r²SCAN": 2.482, "PBEsol": 2.26}, {"member": "Fe_i(+1) in SiGe, ordered as zinc blende (the real alloy is random)", "HSE06": 2.813, "DD-PBE0": 2.565, "r²SCAN": 2.638, "PBEsol": 2.16}, {"member": "Fe_i(+1) in germanium", "HSE06": 2.87, "DD-PBE0": 2.672, "r²SCAN": 2.77, "PBEsol": 2.457}, {"member": "Fe_i(+1) in monoclinic HfO₂", "HSE06": 2.934, "DD-PBE0": 2.919, "r²SCAN": 2.891, "PBEsol": 2.797}, {"member": "Fe_i(+1) in silicon", "HSE06": 2.766, "DD-PBE0": 2.517, "r²SCAN": 2.556, "PBEsol": 2.058}, {"member": "Fe_i(+1) in wurtzite GaN", "HSE06": 2.775, "DD-PBE0": 2.745, "r²SCAN": 2.724, "PBEsol": 2.613}, {"member": "Fe_i(+1) in zinc-blende GaAs", "HSE06": 2.9, "DD-PBE0": 2.793, "r²SCAN": 2.842, "PBEsol": 2.672}, {"member": "Fe_i(+1) in α-Al₂O₃", "HSE06": 2.779, "DD-PBE0": 2.796, "r²SCAN": 2.747, "PBEsol": 2.678}, {"member": "Fe_i(+1) in α-quartz SiO₂", "HSE06": 2.912, "DD-PBE0": 2.928, "r²SCAN": 2.903, "PBEsol": 2.874}, {"member": "Fe_i(+1) in β-Si₃N₄", "HSE06": 2.933, "DD-PBE0": 2.931, "r²SCAN": 2.914, "PBEsol": 2.876}], "agreement": {"margin": 0.02, "all methods": {"on_each_member's_sign": {"agree": 10, "disagree": 0}, "on_each_pair's_order": {"agree": 31, "disagree": 7, "too_close_to_tell": 7}}, "DD-PBE0 against HSE06": {"on_each_member's_sign": {"agree": 10, "disagree": 0}, "on_each_pair's_order": {"agree": 32, "disagree": 4, "too_close_to_tell": 9}, "mean_difference": -0.091, "mean_absolute_difference_as_percent_of_the_mean_size": 3.5, "mean_absolute_difference_in_changes_between_members_as_percent_of_their_mean_size": 105.2}, "r²SCAN against HSE06": {"on_each_member's_sign": {"agree": 10, "disagree": 0}, "on_each_pair's_order": {"agree": 36, "disagree": 2, "too_close_to_tell": 7}, "mean_difference": -0.0814, "mean_absolute_difference_as_percent_of_the_mean_size": 2.9, "mean_absolute_difference_in_changes_between_members_as_percent_of_their_mean_size": 66.3}, "PBEsol against HSE06": {"on_each_member's_sign": {"agree": 10, "disagree": 0}, "on_each_pair's_order": {"agree": 31, "disagree": 7, "too_close_to_tell": 7}, "mean_difference": -0.284, "mean_absolute_difference_as_percent_of_the_mean_size": 10.0, "mean_absolute_difference_in_changes_between_members_as_percent_of_their_mean_size": 235.1}}}]}